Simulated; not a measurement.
{"series": "Re in silicides, between the sites", "what_changes": "the host", "about": "These values are gathered from the members' own records, and the series may have further members that aren't given here. A pair of members is compared in the methods that have both. The methods disagree on it if two put it in opposite orders, each by more than any stated margin, and it's otherwise too close to tell if one is within that margin. Signs are counted likewise. A percentage is null where the mean size is within the margin. Agreement between methods doesn't show that they're right.", "quantities": [{"quantity": "the solution energy from the guest's element, in eV", "methods_and_checks": [{"for": ["C49 TiSi₂", "TiSi", "TiSi₂", "Ti₅Si₃", "CoSi₂", "NiSi₂", "Ni₂Si", "Ni₃Si", "ZrSi₂", "NbSi₂", "MoSi₂", "Mo₃Si", "CsCl-type RuSi", "RhSi", "Pd₂Si", "TaSi₂", "WSi₂", "IrSi"], "about": "Calculated in the DFT code at 0 K, at r²SCAN's structures, which began from a learned potential's search. The other methods are single points. These solution energies haven't been checked against measurements."}, {"for": ["VSi₂", "CoSi"], "about": "The other methods are single points. These solution energies haven't been checked against measurements."}], "members": [{"member": "C49 TiSi₂", "r²SCAN": 2.61, "PBEsol": 3.02, "RPBE": 2.44, "optB86b-vdW": 2.73}, {"member": "TiSi", "note": "In its lowest form the guest has taken a host atom's site, and pushed that atom out.", "r²SCAN": 5.02, "PBEsol": 5.02, "RPBE": 4.68, "optB86b-vdW": 4.9}, {"member": "TiSi₂", "note": "In its lowest form the guest has taken a host atom's site, and pushed that atom out.", "r²SCAN": 2.75, "PBEsol": 3.1, "RPBE": 2.86, "optB86b-vdW": 2.9}, {"member": "Ti₅Si₃", "note": "A structure with a host atom further away lies about 0.3 eV lower, and isn't counted. Its own record lists a doubt.", "r²SCAN": 2.54, "PBEsol": 2.43, "RPBE": 2.43, "optB86b-vdW": 2.28}, {"member": "VSi₂"}, {"member": "CoSi"}, {"member": "CoSi₂", "r²SCAN": 0.52, "PBEsol": 0.44, "RPBE": 0.52, "optB86b-vdW": 0.63}, {"member": "NiSi₂", "r²SCAN": 1.13, "PBEsol": 0.8, "RPBE": 0.82, "optB86b-vdW": 0.92}, {"member": "Ni₂Si", "note": "In its lowest form the guest has taken a host atom's site, and pushed that atom out.", "r²SCAN": 4.01, "PBEsol": 4.1, "RPBE": 3.61, "optB86b-vdW": 3.8}, {"member": "Ni₃Si", "note": "In its lowest form the guest has taken a host atom's site, and pushed that atom out.", "r²SCAN": 5.12, "PBEsol": 5.12, "RPBE": 4.49, "optB86b-vdW": 4.73}, {"member": "ZrSi₂", "r²SCAN": 0.45, "PBEsol": 0.86, "RPBE": 0.65, "optB86b-vdW": 0.81}, {"member": "NbSi₂", "r²SCAN": 3.86, "PBEsol": 4.1, "RPBE": 3.76, "optB86b-vdW": 3.81}, {"member": "MoSi₂", "note": "In its lowest form the guest has taken a host atom's site, and pushed that atom out. Its own record lists a doubt.", "r²SCAN": 7.54, "PBEsol": 7.61, "RPBE": 7.14, "optB86b-vdW": 7.19}, {"member": "Mo₃Si", "note": "In its lowest form the guest has taken a host atom's site, and pushed that atom out.", "r²SCAN": 7.36, "PBEsol": 7.3, "RPBE": 6.72, "optB86b-vdW": 6.95}, {"member": "CsCl-type RuSi", "note": "In its lowest form the guest has taken a host atom's site, and pushed that atom out.", "r²SCAN": 7.79, "PBEsol": 7.79, "RPBE": 7.17, "optB86b-vdW": 7.34}, {"member": "RhSi", "note": "In its lowest form the guest has taken a host atom's site, and pushed that atom out.", "r²SCAN": 4.05, "PBEsol": 4.11, "RPBE": 3.77, "optB86b-vdW": 3.86}, {"member": "Pd₂Si", "note": "In its lowest form the guest has taken a host atom's site, and pushed that atom out.", "r²SCAN": 2.4, "PBEsol": 2.75, "RPBE": 2.26, "optB86b-vdW": 2.51}, {"member": "TaSi₂", "r²SCAN": 4.28, "PBEsol": 4.39, "RPBE": 3.98, "optB86b-vdW": 4.09}, {"member": "WSi₂", "note": "Its own record lists a doubt.", "r²SCAN": 8.34, "PBEsol": 8.19, "RPBE": 7.65, "optB86b-vdW": 7.73}, {"member": "IrSi", "r²SCAN": 2.99, "PBEsol": 3.24, "RPBE": 2.71, "optB86b-vdW": 2.77}]}, {"quantity": "the migration barrier as an interstitial, along the easiest direction, in eV", "methods_and_checks": [{"for": ["C49 TiSi₂", "TiSi", "TiSi₂", "Ti₅Si₃", "CoSi₂", "NiSi₂", "Ni₂Si", "Ni₃Si", "ZrSi₂", "NbSi₂", "MoSi₂", "Mo₃Si", "CsCl-type RuSi", "RhSi", "Pd₂Si", "TaSi₂", "WSi₂", "IrSi"], "about": "Calculated in the DFT code at 0 K, at r²SCAN's structures, which began from a learned potential's search. The other methods are single points. Interstitials' barriers in compounds haven't been checked against measurements."}, {"for": ["VSi₂", "CoSi"], "about": "The other methods are single points. Interstitials' barriers in compounds haven't been checked against measurements."}], "members": [{"member": "C49 TiSi₂", "r²SCAN": 3.19, "PBEsol": 2.98, "RPBE": 2.97, "optB86b-vdW": 3.04}, {"member": "TiSi", "note": "In its lowest form the guest has taken a host atom's site, and pushed that atom out.", "r²SCAN": 1.23, "PBEsol": 1.12, "RPBE": 1.21, "optB86b-vdW": 1.1}, {"member": "TiSi₂", "note": "In its lowest form the guest has taken a host atom's site, and pushed that atom out.", "r²SCAN": 1.0, "PBEsol": 1.05, "RPBE": 0.83, "optB86b-vdW": 0.9}, {"member": "Ti₅Si₃", "note": "A structure with a host atom further away lies about 0.3 eV lower, and isn't counted. Its own record lists a doubt.", "r²SCAN": 0.32, "PBEsol": 0.29, "RPBE": 0.34, "optB86b-vdW": 0.31}, {"member": "VSi₂"}, {"member": "CoSi"}, {"member": "CoSi₂", "r²SCAN": 2.99, "PBEsol": 2.99, "RPBE": 2.79, "optB86b-vdW": 2.87}, {"member": "NiSi₂", "r²SCAN": 4.94, "PBEsol": 4.92, "RPBE": 4.44, "optB86b-vdW": 4.55}, {"member": "Ni₂Si", "note": "In its lowest form the guest has taken a host atom's site, and pushed that atom out. Its own record lists a doubt.", "r²SCAN": 2.07, "PBEsol": 2.08, "RPBE": 1.83, "optB86b-vdW": 1.96}, {"member": "Ni₃Si", "note": "In its lowest form the guest has taken a host atom's site, and pushed that atom out.", "r²SCAN": 1.33, "PBEsol": 1.29, "RPBE": 1.03, "optB86b-vdW": 1.11}, {"member": "ZrSi₂", "r²SCAN": 3.85, "PBEsol": 3.52, "RPBE": 3.51, "optB86b-vdW": 3.59}, {"member": "NbSi₂", "r²SCAN": 1.42, "PBEsol": 1.38, "RPBE": 1.38, "optB86b-vdW": 1.41}, {"member": "MoSi₂", "note": "In its lowest form the guest has taken a host atom's site, and pushed that atom out. Its own record lists a doubt.", "r²SCAN": 1.46, "PBEsol": 1.36, "RPBE": 1.28, "optB86b-vdW": 1.29}, {"member": "Mo₃Si", "note": "In its lowest form the guest has taken a host atom's site, and pushed that atom out.", "r²SCAN": 1.52, "PBEsol": 1.59, "RPBE": 1.56, "optB86b-vdW": 1.56}, {"member": "CsCl-type RuSi", "note": "In its lowest form the guest has taken a host atom's site, and pushed that atom out.", "r²SCAN": 1.41, "PBEsol": 1.31, "RPBE": 1.14, "optB86b-vdW": 1.19}, {"member": "RhSi", "note": "In its lowest form the guest has taken a host atom's site, and pushed that atom out.", "r²SCAN": 1.39, "PBEsol": 1.45, "RPBE": 1.34, "optB86b-vdW": 1.42}, {"member": "Pd₂Si", "note": "In its lowest form the guest has taken a host atom's site, and pushed that atom out. Its own record lists a doubt.", "r²SCAN": 2.76, "PBEsol": 2.81, "RPBE": 2.54, "optB86b-vdW": 2.71}, {"member": "TaSi₂", "r²SCAN": 1.75, "PBEsol": 1.65, "RPBE": 1.64, "optB86b-vdW": 1.65}, {"member": "WSi₂", "note": "Its own record lists a doubt.", "r²SCAN": 1.35, "PBEsol": 1.37, "RPBE": 1.32, "optB86b-vdW": 1.33}, {"member": "IrSi", "r²SCAN": 2.2, "PBEsol": 1.91, "RPBE": 2.13, "optB86b-vdW": 2.19}]}]}